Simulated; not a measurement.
{"formula": "Ba2AlSe4", "space_group": "P2_1/m", "property": "orbital make-up of the electronic states", "method": {"name": "r²SCAN+rVV10, with Löwdin's projections of the states", "program": "our DFT code", "known_error": "In our tests on 61 crystals, our DFT code and VASP agreed within 0.05 eV on a centre and 1 point on a share nine times in ten, but another choice of orbitals often changes a share by 10 to 60% of itself, and typically moves a centre by 0.1 eV, or by 0.3 for an early metal's d and 0.7 for a metal's p."}, "notes": ["Our DFT code projects the states on free atoms' orbitals, made orthogonal by Löwdin's method, and our own script averages over energy, so counts and shares are approximate.", "A shell's centre is the mean energy of the middle 80% of its filled states, over all its element's atoms, and its marks are the means around their 10% and 90% points. Its count includes its share of the bonds, so a formally empty shell has one too.", "Energies are from the Fermi level, and states are counted down to −17 eV. A shell may have gaps between its marks, so its centre is a mean and needn't be a level. Weight in a distant band can pull a mark far out, and the centre too.", "Densities of states are of both spins, and are converged to about 5%, except beside narrow peaks and in dips. Those at the Fermi level are averaged over about 0.1 eV, so beside a steep edge they take in its tail.", "The rest of the states lies in shells that aren't named, such as most elements' outer s, or in no orbital, as between the atoms. Most metals' empty p shells aren't projected on, so their neighbours' counts and shares take in part of that weight.", "The empty d shell of Ba is projected on for the shares, and not for the counts.", "The d shell of Ba is wide enough to take in part of the neighbours' states, so its weight at the Fermi level can be too high.", "These states are calculated without spin–orbit coupling, which would split Ba 5p and Se 4p."], "values": {"filled_shells": {"Ba 5p": {"electrons_per_atom": 6.0, "centre_eV": -12.59, "lower_mark_eV": -13.4, "upper_mark_eV": -11.6}, "Al 3p": {"electrons_per_atom": 1.8, "centre_eV": null, "lower_mark_eV": null, "upper_mark_eV": -2.3}, "Se 4p": {"electrons_per_atom": 5.0, "centre_eV": -2.07, "lower_mark_eV": -4.2, "upper_mark_eV": -0.9}}, "states_at_the_fermi_level_per_eV_per_atom": 0.073, "mean_states_per_eV_per_atom_in_ranges_from_the_fermi_level": {"−1.5 to 0 eV": 0.68, "−0.3 to 0 eV": 0.083, "0 to 0.3 eV": 0.074, "0 to 1.5 eV": 0.095}, "shares_at_the_fermi_level_percent": {"Se 4p": 87, "Ba 5d": 4, "Al 3p": 2, "the rest": 7}, "states_at_the_fermi_level_per_eV_per_atom_of_its_element": {"Ba 5d": 0.01, "Al 3p": 0.01, "Se 4p": 0.11}}, "structure": {"cell": {"a": 7.403, "b": 6.277, "c": 9.412, "beta": 108.13}, "sites": [["Ba", "2e", 0.2068, 0.25, 0.4263], ["Ba", "2e", 0.2747, 0.25, 0.9474], ["Al", "2e", 0.7444, 0.25, 0.8044], ["Se", "2e", 0.8864, 0.25, 0.0647], ["Se", "2e", 0.9276, 0.25, 0.6388], ["Se", "4f", 0.4916, 0.5108, 0.7285]], "relaxed_in": "r²SCAN+rVV10", "starting_structure": "a guess, made by putting other elements into a known structure and scaling its cell"}, "ground_state": {"method": "r²SCAN+rVV10", "program": "our DFT code", "energy_above_hull_meV_per_atom": 44, "magnetic_order": "none"}, "notes_on_the_results": {"notes": ["Part of Al 3p lies far down, among the s bands, which pull its lower mark down to −13.2 eV, and can pull its centre too, which comes out at −6.21 eV, so neither is given as a value.", "Within 1.5 eV of the Fermi level the density of states, per eV and atom and averaged over about 0.1 eV, is highest (1.39) at the lower end of that range. Within 1.5 eV of the Fermi level it is lowest (0.002) at the upper end of that range.", "The remaining notes are on the crystal's structure and ground state.", "The crystal lies 44 meV per atom above another structure of this formula, one built by analogy with a form of Ba₂GaSe₄, in space group P2_1/c."]}, "run_times": {"this_property": ["Our DFT code, r²SCAN+rVV10 single point with density of states, 2 runs (14 atoms, 120 k-points, 880-point k-mesh for the density of states): 64 to 77 s each on 16 vCPUs (AMD EPYC).", "Of these, the runs added for the analysis of the shells (methods run: r²SCAN+rVV10) used 21 vCPU-minutes.", "Of these, the runs added for the analysis of the Fermi level (methods run: r²SCAN+rVV10) used 17 vCPU-minutes.", "A calculation may also rest on runs that weren't added for it."]}}